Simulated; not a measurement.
{"film": "amorphous In–Ga–Zn oxide (In:Ga:Zn = 3:1:2)", "defect": "one added F", "series": "Added F atoms in amorphous In–Ga–Zn oxide (In:Ga:Zn = 3:1:2), from site to site", "method": "Plane-wave PAW DFT in our DFT code, at the one k-point (¼, ¼, ¼) and at the film's own fixed lattice. r²SCAN found the structures, with the middle of a smooth cutoff at 330 eV in the searches and then at 540 eV. HSE06, DD-PBE0 and HISS are single points at those structures, at 510 eV. DD-PBE0 has 1/ε∞ = 0.26 of exact exchange, by the film's calculated ε∞, and HISS is a double range-separated hybrid. An even number of electrons was relaxed without spin, and then tested for a lower magnetic state in r²SCAN, but not in the hybrids. \"HSE06, relaxed\" is no single point, but has each structure converged again in HSE06. At each charge DFT relaxed starting structures about the site. Where a first round of those gave a form of the wanted sort, with an even number of electrons, a learned potential proposed more. The lowest form of that sort was taken, which needn't be the lowest in the cell. Where hops were searched, it then settled, step by step, into any lower minimum that it reaches with its charge kept, either over less than 0.2 eV or, if that minimum is no hop away, by a way no higher than its lowest hop. The film wasn't annealed about it. Only the ion F⁻ was searched, between the film's atoms or in the place of an O that it pushes out. The first starts lay within about 3.5 Å of the chosen O, and were followed wherever they relaxed to. A hop moves the defect by over 1.5 Å, or changes which anions are bonded to each other. It keeps its charge all the way, and in r²SCAN has a barrier back of at least 0.15 eV. Ways on which the charge leaves for a band weren't aimed at, and don't count. A move of under 2.5 Å counts only if the ion both loses a metal and gains one. Changing places with an O was hardly searched. A hop may only cross the void that it's in, and leaving that can take several times as much, so the lowest doesn't show how mobile it is. A hop's barrier is r²SCAN's highest saddle over the start, with no zero-point energy or correction for images. Where it has several, those within 0.1 eV of that one were tested too, and some lower ones, as where its prefactor is large. Its rate adds the waiting time over any of them that lengthens the wait by a quarter or more in some method. An untested one may still be the slowest. A rate is along that one way, and counts no time in any minimum but the start. A hop's end may fall further. A single hop may be undone, so these aren't the activation energies of diffusion. Climbing-image nudged elastic bands (NEBs) ran towards the likeliest neighbouring minima. A saddle was sought at each hump, and any that converged was relaxed down both sides, until saddles, or NEBs with no hump, joined the two ends, or a few rounds had run. The lowest hops found are given, with each sort of end in turn. Rates are from harmonic transition-state theory with quantum modes and no thermal expansion, times Skodje and Truhlar's tunnelling factor for a parabolic barrier. A prefactor is one saddle's rate divided by exp(−barrier/kT), so it includes the zero-point energy, which the barrier leaves out. Every method's rate has r²SCAN's prefactor, in which any other mode within 15 cm⁻¹ of zero counts as 15. The modes are the whole cell's, at the lower cutoff. Structures and charges are r²SCAN's. A way that was still unjoined after a few rounds of NEBs was dropped, unless those put it under every joined hop, in which case more were run. In, Ga and Zn count as bonded to O, F or N within 2.65, 2.35 and 2.5 Å, and to Cl within 0.35 more. Two anions are bonded within 2.1 Å, or 2.3 with Cl. A metal's count of O leaves out an added O₂. Its bond to O is broken or made if it passes that length by 0.15 Å on both sides.", "film's_making": "The film is modelled by 7 cubic, periodic and stoichiometric cells of 168 atoms, with no surface and no hydrogen of their own. A learned potential cooled each from a melt, at 10 K/ps from 1,900 to 700 K, at no pressure. 1 more of this film's cells was dropped for beginning to crystallise. r²SCAN relaxed the cells to zero pressure, though a cube keeps a shear stress of about 1 GPa, and aged them: it put a vacancy (neutral, and +2) or a proton at each O, or a hydride beside each metal atom, relaxed, undid that and relaxed again, and kept any form that was over 0.04 eV lower with no O–O or metal–metal bond. A wider search can still find lower ones. A sputtered or ALD film isn't made so, and its structure may differ.", "known_errors": "At 14 sites of seven such defects in two compositions, r²SCAN's search was repeated with about twice the starts and paths. Two, of F and Cl in an O's place, found lower starts and hadn't ended. Of the others' 14 lowest barriers, eight stayed within 0.05 eV, and six fell, by 3 to 23%, so a lower hop is often missed. Converged again in cells four times as large, in r²SCAN at the lower cutoff, 13 barriers moved by 0.06 eV (root mean square; 4% of their mean), and one of them by about 20%. Another, which moves 26 atoms, didn't converge there. At the same structures, 94 r²SCAN barriers, none of them O₂'s, differed in VASP by 0.05 eV (root mean square; 4% of their mean), and the oxide ion's by 9%. Against the RPA at the same structures, 131 barriers of F, Cl, N₂ and the oxide ion differed by 8% in r²SCAN, 4% in HSE06, 5% in DD-PBE0 and 14% in HISS (root mean squares, over their mean of 1.3 eV). These defects' prefactors weren't tested, and nor was the harmonic approximation.", "lab_check": "We know of no measured barrier or rate that is surely this defect's, so these values are unchecked.", "cell": {"atoms": "In36 Ga12 Zn24 O96", "side_Å": 12.87, "film's_density_g/cm³": 6.19}, "site": "cell 2, site 145, an O that was chosen at random, apart from its cell's others", "charges": [{"charge": "−1", "start": {"it_is": "a fluoride ion", "its_anions": [{"atom": "F", "its_metals_(and_how_many_O_each_has)": "In at 2.18 Å (4 O), Ga at 2.32 Å (4 O), In at 2.34 Å (5 O), Zn at 2.50 Å (4 O)", "Bader_charge_e": -0.81}]}, "search": "63 relaxations at neighbouring places, 38 NEBs and 40 saddles, some of which may be the same", "hops": [{"hop": "F moves to another place", "its_move_Å": 3.06, "its_metals": {"kept": "In", "lost": "InGaZn", "gained": "Zn"}, "saddles_on_the_way": 2, "film's_change": {"furthest_move": "F by 3.06 Å", "move_over_0.5_Å": "1 F, 5 O, 2 Zn, 1 Ga and 1 In", "bonds_broken": "3 In–O, 1 Ga–O and 2 Zn–O", "bonds_made": "3 In–O, 1 Ga–O and 3 Zn–O"}, "saddle": {"its_unstable_mode_moves_most": "F", "its_anions": [{"atom": "F", "its_metals_(and_how_many_O_each_has)": "In at 2.03 Å (5 O), Zn at 2.34 Å (4 O)", "Bader_charge_e": -0.78}], "atoms_within_3.5_Å_of_the_moving_F_xyz": "F 0.00 0.00 0.00; In 1.83 -0.62 0.63; Zn 0.05 1.86 1.42; O 1.05 0.49 2.37; O -1.83 1.38 1.34; O 0.44 -0.21 -2.63; Ga -2.36 -0.39 1.40; O -2.16 -1.82 0.28; O -2.76 0.41 -1.46; Zn -1.45 0.34 -2.82; Ga 1.23 -1.81 -2.37; O 2.58 -1.61 -1.13; O 1.05 -2.96 1.02; In -0.71 -3.25 0.03; O 3.11 1.18 0.48", "imaginary_wavenumber_cm⁻¹": 90}, "end": {"it_is": "a fluoride ion", "its_anions": [{"atom": "F", "its_metals_(and_how_many_O_each_has)": "Zn at 2.07 Å (4 O), In at 2.10 Å (4 O)", "Bader_charge_e": -0.79}]}, "end_over_the_start_eV": {"r²SCAN": 0.15, "HSE06": 0.09, "DD-PBE0": 0.08, "HISS": 0.04, "HSE06, relaxed": 0.09}, "barrier_eV": {"r²SCAN": 0.33, "HSE06": 0.31, "DD-PBE0": 0.31, "HISS": 0.33, "HSE06, relaxed": 0.28}, "barrier's_range_across_methods": {"eV": 0.05, "percent_of_their_mean": 16}, "zero-point_change_eV": -0.01, "other_saddles_that_slow_it": [{"over_r²SCAN's_highest_eV": {"r²SCAN": -0.12, "HSE06": -0.09, "DD-PBE0": -0.09, "HISS": -0.12}, "imaginary_wavenumber_cm⁻¹": 72, "zero-point_change_eV": 0.0, "prefactor_THz": {"100 °C": 2.9, "250 °C": 3.1, "400 °C": 3.2}}], "rates": {"100 °C": {"prefactor_THz": 3.9, "log10_of_the_rate_per_second": {"r²SCAN": 8.1, "HSE06": 8.4, "DD-PBE0": 8.4, "HISS": 8.1, "HSE06, relaxed": 8.7}, "range_in_decades": 0.6}, "250 °C": {"prefactor_THz": 3.9, "log10_of_the_rate_per_second": {"r²SCAN": 9.4, "HSE06": 9.6, "DD-PBE0": 9.5, "HISS": 9.3, "HSE06, relaxed": 9.8}, "range_in_decades": 0.4}, "400 °C": {"prefactor_THz": 3.9, "log10_of_the_rate_per_second": {"r²SCAN": 10.0, "HSE06": 10.2, "DD-PBE0": 10.2, "HISS": 10.0, "HSE06, relaxed": 10.4}, "range_in_decades": 0.3}}, "notes": ["Its rates count the other saddle given too, while the barrier and the prefactor beside them are those of r²SCAN's highest alone. A height over it is from single points at both saddles, as the search left them, with spin tested only at a narrow gap. Relaxed HSE06 takes HSE06's."]}, {"hop": "F moves to another place", "its_move_Å": 6.37, "its_metals": {"kept": "none", "lost": "In2GaZn", "gained": "Zn3"}, "saddles_on_the_way": 3, "film's_change": {"furthest_move": "F by 6.37 Å", "move_over_0.5_Å": "1 F, 3 O and 1 Ga", "bonds_broken": "1 In–O and 1 Ga–O", "bonds_made": "1 In–O"}, "saddle": {"its_unstable_mode_moves_most": "O", "its_anions": [{"atom": "F", "its_metals_(and_how_many_O_each_has)": "Zn at 1.99 Å (3 O), In at 2.21 Å (5 O)", "Bader_charge_e": -0.8}], "moving_O's_metals": "Zn at 1.83 Å (4 O), In at 2.03 Å (6 O), In at 2.05 Å (5 O)", "atoms_within_3.5_Å_of_the_moving_O_xyz": "O 0.00 0.00 0.00; Zn -1.58 -0.11 0.92; In 0.27 -0.25 -2.00; In 1.67 0.50 1.07; F -0.02 1.51 2.07; O 1.87 1.39 -1.16; O -1.54 -2.20 0.52; O 1.65 -1.74 -1.74; O -1.30 1.15 -2.56; Zn -2.01 2.11 -1.15; O -3.09 1.02 0.16; O 1.68 -1.12 2.59; O -1.02 -1.86 -2.76", "imaginary_wavenumber_cm⁻¹": 61}, "end": {"it_is": "a fluoride ion", "its_anions": [{"atom": "F", "its_metals_(and_how_many_O_each_has)": "Zn at 2.03 Å (4 O), Zn at 2.11 Å (3 O), Zn at 2.29 Å (4 O)", "Bader_charge_e": -0.8}]}, "end_over_the_start_eV": {"r²SCAN": 0.35, "HSE06": 0.31, "DD-PBE0": 0.31, "HISS": 0.29, "HSE06, relaxed": 0.31}, "barrier_eV": {"r²SCAN": 0.72, "HSE06": 0.71, "DD-PBE0": 0.72, "HSE06, relaxed": 0.73}, "barrier's_range_across_methods": {"eV": 0.05, "percent_of_their_mean": 7}, "zero-point_change_eV": -0.04, "other_saddles_that_slow_it": [{"over_r²SCAN's_highest_eV": {"r²SCAN": -0.02, "HSE06": 0.04, "DD-PBE0": 0.05, "HISS": 0.16}, "imaginary_wavenumber_cm⁻¹": 73, "zero-point_change_eV": -0.07, "prefactor_THz": {"100 °C": 1800.0, "250 °C": 1500.0, "400 °C": 1400.0}}, {"over_r²SCAN's_highest_eV": {"r²SCAN": -0.03, "HSE06": 0.06, "DD-PBE0": 0.06, "HISS": 0.16}, "imaginary_wavenumber_cm⁻¹": 78, "zero-point_change_eV": -0.04, "prefactor_THz": {"100 °C": 5.5, "250 °C": 4.8, "400 °C": 4.5}}], "rates": {"100 °C": {"prefactor_THz": 310.0, "log10_of_the_rate_per_second": {"r²SCAN": 3.4, "HSE06": 2.4, "DD-PBE0": 2.3, "HISS": 0.3, "HSE06, relaxed": 2.1}, "range_in_decades": 3.1}, "250 °C": {"prefactor_THz": 300.0, "log10_of_the_rate_per_second": {"r²SCAN": 6.0, "HSE06": 5.3, "DD-PBE0": 5.2, "HISS": 3.8, "HSE06, relaxed": 5.1}, "range_in_decades": 2.2}, "400 °C": {"prefactor_THz": 300.0, "log10_of_the_rate_per_second": {"r²SCAN": 7.5, "HSE06": 6.9, "DD-PBE0": 6.8, "HISS": 5.7, "HSE06, relaxed": 6.8}, "range_in_decades": 1.7}}, "notes": ["Its rates count the other saddles given too, while the barrier and the prefactor beside them are those of r²SCAN's highest alone. A height over it is from single points at both saddles, as the search left them, with spin tested only at a narrow gap. Relaxed HSE06 takes HSE06's."]}], "barriers_of_the_other_hops_that_were_found,_in_r²SCAN_at_the_lower_cutoff_eV": [1.06, 1.21, 1.25, 1.59, 1.67, 1.69], "notes": ["While its hops were searched, it settled 0.14 eV under the first search's lowest form, in r²SCAN, and they start from there.", "r²SCAN's search also met a minimum 0.41 eV under the start, with the defect 2.9 Å away and 4 of the atoms moved by over 0.5 Å."]}], "note_on_the_runs": "A run of rough relaxations has up to four, with the time of all and the steps of the longest.", "run_times": ["rough r²SCAN relaxations of a search, in our DFT code, 18 runs (169 atoms): 127 to 2,668 s each on 4 vCPUs (AMD EPYC, AMD EPYC 9755, Intel Xeon).", "rough r²SCAN bands, with their saddles and descents, in our DFT code, 38 runs (169 atoms): 239 to 7,515 s each on 4 vCPUs (AMD EPYC, AMD EPYC 9755, Intel Xeon).", "r²SCAN saddle search and single point, in our DFT code, 2 runs (169 atoms): 265 to 269 s each on 8 vCPUs (AMD EPYC).", "single points in HSE06, DD-PBE0, HISS, with the search for lower states, in our DFT code, 4 runs (169 atoms): 40 to 60 s each on one H100.", "HSE06 saddle search and single point, in our DFT code, 2 runs (169 atoms): 32 to 35 s each on one H100.", "r²SCAN relaxation and single point, in our DFT code, 2 runs (169 atoms): 223 to 254 s each on 8 vCPUs (AMD EPYC).", "HSE06 relaxation and single point, in our DFT code, 2 runs (169 atoms): 23 to 24 s each on one H100.", "the whole cell's rough r²SCAN force constants, by finite differences, in our DFT code, 6 runs (169 atoms): 197 to 231 s each on one H100.", "single points in r²SCAN, HSE06, DD-PBE0, HISS, with the search for lower states, in our DFT code, 5 runs (169 atoms): 42 to 91 s each on one H100."]}